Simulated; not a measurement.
{"material": "P-4m2 CdZnTe₂(112) [zincblende (110)] on Ia-3 Dy₂O₃(110)", "family": "junctions of semiconductors and insulators", "design": {"substrate": "Dy2O3", "film": "CdZnTe2", "fit": 1}, "method": "One abrupt interface between two stoichiometric slabs in vacuum, at 0 K, with the film strained to the substrate. Indices are on the axes of each space group's standard setting. Each crystal was relaxed beforehand in r²SCAN+rVV10 in VASP. The learned potential PET-MAD ranked its faces and endings, and with D3 chose the arrangement, and but for magnetic metals and some other magnets set the film's thinning and inner displacements and each slab's far face, which DFT holds as they are. r²SCAN+rVV10 in our DFT code (PAW, 480 eV, dipole correction) relaxed up to 6 Å on each side of the interface, and the same atoms of each slab alone, for up to three pairs of endings. The values are those of the pair with the highest work of separation less the cost of its two cuts, which is the potential's less what the bare slabs gain in DFT. Band edges are those of the unstrained bulk crystals in HSE06, plus any spin–orbit shift from r²SCAN in VASP, lined up by the atoms' potentials in each slab's middle, and followed to the interface along any field there.", "check_against_measurements": {"summary": "The valence offsets were compared with published measurements on 103 pairs, whatever face was measured, and the conduction offsets on 40, many of them derived from measured gaps. They were 0.91 and 0.93 eV off (root mean square). Half of the valence offsets were within 0.38 eV, but 19 missed by over 1 eV, and the worst by 3.9 eV. Sorted afterwards, those with a face that is said to be made neutral by a partly filled plane, or with a warning of a field, did no better than predicting no change, and those with a gap of over 6 eV were about 1.2 eV off. The work and the dipole are unchecked. About a fifth of the library was added after this comparison: most of its magnets, ordered alloys and semimetals, every crystal of over 24 atoms, and those with Pr, Nd or a noble gas.", "properties": {"valence offset": {"bar": "missed, with a mean error in a change of 0.92 eV, against a bar of 0.35 and 1.76 for predicting no change", "least_change_taken_as_resolved": "0.95 eV"}, "conduction offset": {"bar": "missed, with a mean error in a change of 0.70 eV, against a bar of 0.35 and 1.42 for predicting no change", "least_change_taken_as_resolved": "0.95 eV"}}}, "known_limit": "Where our DFT code holds a lanthanide's 4f shell in the core, it uses pslibrary's PAW files with an added f projector. That projector was set by agreement with VASP, so a repeat in VASP isn't wholly independent.", "warnings": ["The 4f electrons of Dy are held in the core, as for a trivalent atom, by pslibrary's PAW files with an added f projector that was set by agreement with VASP.", "Only those faces of Dy₂O₃ that have small cells were tried, so it may have one of lower energy.", "CdZnTe₂ is a small ordered cell, which stands for a crystal whose mixed atoms are usually disordered. Its gap and band edges may differ from a random one's by a few tenths of an eV.", "Nothing tests how far the two crystals would react in time, or whether this interface could be grown. Other faces, endings or oxygen contents can give very different values."], "substrate": {"formula": "Dy2O3", "space_group": "Ia-3", "lattice_lengths_A": [10.57, 10.57, 10.57], "face": "(110)", "cells_in_the_ending": 1, "outer_planes_before_relaxing": "Dy₃O₃, DyO₃ at 0.4 Å, DyO₃ at 1.9 Å, Dy₃O₂ at 2.2 Å", "on_the_relaxed_bare_face": "each element's outermost atom lies at a depth of 0.0 Å for O and 0.0 Å for Dy", "hse06_gap_eV": 5.49, "r2scan_rvv10_gap_without_spin_orbit_coupling_eV": 4.43, "spin_orbit_coupling_included": true, "bare_ionisation_energy_eV": 5.86, "bare_electron_affinity_eV": 0.37}, "film": {"formula": "CdZnTe2", "space_group": "P-4m2", "lattice_lengths_A": [4.431, 4.431, 6.381], "face": "(112)", "cells_in_the_ending": 1, "outer_planes_before_relaxing": "CdZnTe₂, CdZnTe₂ at 2.3 Å", "on_the_relaxed_bare_face": "each element's outermost atom lies at a depth of 0.0 Å for Te, 0.9 Å for Cd and 0.9 Å for Zn", "note": "The lattice lengths are the unstrained crystal's, and the bare levels the strained film's.", "hse06_gap_eV": 1.53, "r2scan_rvv10_gap_without_spin_orbit_coupling_eV": 1.36, "spin_orbit_coupling_included": true, "bare_ionisation_energy_eV": 5.33, "bare_electron_affinity_eV": 3.8}, "fit": "3 cells of CdZnTe₂(112) on 2 of Dy₂O₃(110), with [20-1] along [001], in 158.0 Å² and 320 atoms; the film is strained by −2.6% and −3.5% in the plane and +2.8% along its normal", "values": {"valence_offset_eV": 2.23, "conduction_offset_eV": -1.73, "work_of_separation_J_per_m2": 0.59, "shortest_distance_across_A": 1.98, "interface_dipole_eV": 1.71, "alignment": "straddling (type I), with the lower conduction edge in CdZnTe₂ and the higher valence edge in CdZnTe₂"}, "standard_errors": {}, "definitions": {"valence_offset_eV": "The film's valence edge less the substrate's.", "conduction_offset_eV": "The film's conduction edge less the substrate's.", "work_of_separation_J_per_m2": "The energy to part the interface into two relaxed slabs, with the film still strained.", "shortest_distance_across_A": "The shortest distance between an atom of the substrate and one of the film.", "interface_dipole_eV": "How far joining raises the film's levels against the substrate's, from where a common vacuum level puts them."}, "search": ["the learned potential PET-MAD, with D3's dispersion, relaxed 64 placings of 2 pairs of endings, and has a work of separation of 0.64 J/m² for this one", "Dy₂O₃ ends, before relaxing and in one cell of its face, in Dy₃O₃, DyO₃ at 0.4 Å, DyO₃ at 1.9 Å, Dy₃O₂ at 2.2 Å", "CdZnTe₂ ends, before relaxing and in one cell of its face, in CdZnTe₂, CdZnTe₂ at 2.3 Å", "CdZnTe₂'s indices are on its ordered cell's axes, and its (112) is the (110) face of its parent zincblende", "the potential has no spin, and was given Y in place of Dy"], "other_endings": ["in the same DFT with Dy₂O₃ ending in DyO₃, Dy₃O₂ at 0.4 Å, O at 0.6 Å, Dy₃O₃ at 2.1 Å, which ranks 0.07 J/m² behind: valence offset +2.11 eV, conduction offset −1.86 eV, dipole +1.37 eV and work of separation 0.52 J/m², with a bare ionisation energy of 6.06 eV for Dy₂O₃ and Zn–O nearest across (its joined cell's furthest atom, of Zn, moved 1.02 Å)"], "bonding": "shortest distance across 1.98 Å (Zn–O, the film's atom first); contacts within 1.17 times their covalent radii and 0.7 Å of both atoms' shortest: Zn–O 1.3 per nm² at 1.98–2.03 Å, Cd–O 1.9 per nm² at 2.20–2.36 Å, Te–Dy 5.7 per nm² at 3.09–3.79 Å, Cd–Dy 0.6 per nm² at 3.55 Å", "structure": {"cell_A": [[6.102, 8.63, 0.0], [-12.205, 8.63, 0.0], [0.0, 0.0, 53.76]], "symbols": "O Dy O O Dy Dy O O Dy O Dy O O O Dy Dy O O O Dy O Dy O O Dy Dy O O Dy O Dy O O O Dy Dy O O O Dy O Dy O O Dy Dy O O Dy O Dy O O O Dy Dy O O O Dy O Dy O O Dy Dy O O Dy O Dy O O O Dy Dy O O O Dy O Dy O O Dy Dy O O Dy O Dy O O O Dy Dy O O O Dy O Dy O O Dy Dy O O Dy O Dy O O O Dy Dy O O O Dy O Dy O O Dy Dy O O Dy O Dy O O O Dy Dy O O O Dy O Dy O O Dy Dy O O Dy O Dy O O O Dy Dy O O O Dy O Dy O O Dy Dy O O Dy O Dy O O O Dy Dy O O O Dy O Dy O O Dy Dy O O Dy O Dy O O O Dy Dy O O O Dy Te Cd Zn Te Te Cd Zn Te Te Cd Zn Te Te Cd Zn Te Te Cd Zn Te Te Cd Zn Te Te Cd Zn Te Te Cd Zn Te Te Cd Zn Te Te Cd Zn Te Te Cd Zn Te Te Cd Zn Te Te Cd Zn Te Te Cd Zn Te Te Cd Zn Te Te Cd Zn Te Te Cd Zn Te Te Cd Zn Te Te Cd Zn Te Te Cd Zn Te Te Cd Zn Te Te Cd Zn Te Te Cd Zn Te Te Cd Zn Te Te Cd Zn Te Te Cd Zn Te Te Cd Zn Te Te Cd Zn Te Te Cd Zn Te Te Cd Zn Te", "substrate_atoms": 200, "positions_from_the_learned_potential_A": [[0.85, 4.25, 6.59], [-7.9, 8.84, 6.78], [-8.38, 10.96, 6.66], [-5.56, 14.55, 6.81], [1.54, 2.22, 6.96], [4.6, 6.52, 6.99], [2.44, 6.97, 6.85], [-3.71, 10.58, 7.16], [-1.24, 4.16, 7.14], [-9.94, 8.65, 7.2], [1.72, 5.34, 8.31], [5.24, 7.82, 8.54], [-6.96, 9.44, 8.6], [-8.17, 13.85, 8.58], [-7.8, 11.62, 8.7], [-1.71, 7.25, 8.62], [-5.61, 12.01, 8.84], [2.08, 3.1, 8.88], [-0.47, 5.39, 8.84], [-4.74, 9.89, 8.95], [-0.73, 8.53, 10.26], [4.37, 6.62, 10.38], [2.05, 6.43, 10.33], [-0.46, 2.31, 10.52], [-1.51, 4.32, 10.6], [-7.63, 8.63, 10.61], [-5.63, 14.96, 10.66], [-8.16, 10.84, 10.82], [-10.47, 10.65, 10.82], [-5.36, 8.7, 10.92], [-1.33, 7.41, 12.22], [-5.63, 11.86, 12.3], [-8.16, 14.2, 12.31], [-0.47, 5.25, 12.38], [1.72, 5.67, 12.46], [-4.38, 9.99, 12.46], [2.05, 3.46, 12.54], [0.85, 7.83, 12.62], [-11.35, 9.44, 12.63], [-7.82, 12.01, 12.7], [3.9, 8.62, 14.01], [-4.77, 13.08, 14.09], [-2.32, 6.71, 14.1], [-8.43, 10.47, 14.24], [4.58, 6.47, 14.33], [1.53, 2.16, 14.33], [-0.73, 2.48, 14.42], [2.32, 6.24, 14.56], [1.72, 8.49, 14.57], [-6.95, 12.95, 14.65], [-4.38, 9.57, 15.96], [2.2, 3.51, 16.03], [-0.85, 5.11, 16.04], [-11.21, 9.49, 16.12], [-1.72, 7.27, 16.2], [-7.82, 11.59, 16.2], [0.47, 7.7, 16.27], [5.11, 7.37, 16.35], [-6.58, 9.72, 16.36], [1.33, 5.53, 16.44], [-6.83, 12.86, 17.75], [1.33, 2.3, 17.83], [-4.05, 10.74, 17.84], [2.58, 6.61, 17.98], [-7.63, 8.63, 18.07], [-1.53, 4.32, 18.07], [-8.68, 10.65, 18.15], [-2.05, 6.52, 18.3], [-7.43, 14.96, 18.31], [0.73, 4.4, 18.39], [-7.44, 11.75, 19.71], [0.46, 7.54, 19.77], [-11.19, 9.84, 19.79], [-6.57, 9.57, 19.82], [-4.4, 10.01, 19.96], [1.75, 5.66, 19.93], [5.14, 7.77, 20.01], [-5.23, 12.18, 20.19], [-8.3, 13.78, 20.05], [-1.74, 7.72, 20.14], [0.99, 4.25, 21.55], [-7.78, 8.72, 21.52], [-8.48, 10.94, 21.52], [-5.34, 14.78, 21.83], [-10.68, 10.72, 21.82], [4.56, 6.52, 21.86], [2.32, 6.78, 21.9], [-3.81, 10.56, 22.15], [-1.29, 4.25, 22.06], [-9.96, 8.58, 22.18], [1.82, 5.2, 23.36], [5.32, 8.0, 23.41], [-6.73, 9.55, 23.21], [-8.16, 13.47, 23.08], [-7.84, 11.45, 23.58], [-1.69, 7.3, 23.56], [-5.59, 11.89, 24.1], [-10.12, 11.35, 23.96], [-0.29, 5.71, 23.68], [-4.79, 9.76, 23.89], [-2.2, 12.88, 6.59], [1.26, 8.84, 6.78], [0.77, 10.96, 6.66], [-2.51, 5.92, 6.81], [-1.51, 10.85, 6.96], [-4.55, 6.52, 6.99], [-6.71, 6.97, 6.85], [-0.66, 1.95, 7.16], [-4.29, 12.79, 7.14], [-0.79, 8.65, 7.2], [-7.43, 5.34, 8.31], [-3.91, 7.82, 8.54], [2.19, 9.44, 8.6], [-5.12, 5.22, 8.58], [1.35, 11.62, 8.7], [-4.76, 15.88, 8.62], [-2.56, 3.38, 8.84], [-0.97, 11.73, 8.88], [-3.52, 14.02, 8.84], [-1.69, 1.25, 8.95], [-9.89, 8.53, 10.26], [-4.78, 6.62, 10.38], [-7.1, 6.43, 10.33], [-3.51, 10.94, 10.52], [-4.56, 12.95, 10.6], [1.52, 8.63, 10.61], [-2.58, 6.33, 10.66], [1.0, 10.84, 10.82], [-1.32, 10.65, 10.82], [3.79, 8.7, 10.92], [-10.48, 7.41, 12.22], [-2.58, 3.23, 12.3], [-5.11, 5.57, 12.31], [-3.53, 13.88, 12.38], [-7.43, 5.67, 12.46], [-1.33, 1.36, 12.46], [-1.0, 12.09, 12.54], [-8.3, 7.83, 12.62], [-2.2, 9.44, 12.63], [-4.77, 3.38, 12.7], [-5.25, 8.62, 14.01], [-1.72, 4.45, 14.09], [-5.38, 15.34, 14.1], [0.73, 10.47, 14.24], [-4.58, 6.47, 14.33], [-1.53, 10.79, 14.33], [-3.78, 11.11, 14.42], [-6.83, 6.24, 14.56], [-7.43, 8.49, 14.57], [-3.9, 4.32, 14.65], [-1.33, 0.94, 15.96], [-0.85, 12.14, 16.03], [-3.9, 13.74, 16.04], [-2.05, 9.49, 16.12], [-4.77, 15.9, 16.2], [1.33, 11.59, 16.2], [-8.68, 7.7, 16.27], [-4.05, 7.37, 16.35], [2.58, 9.72, 16.36], [-1.72, 14.16, 16.44], [-3.78, 4.23, 17.75], [-1.72, 10.93, 17.83], [-1.0, 2.11, 17.84], [-6.58, 6.61, 17.98], [1.53, 8.63, 18.07], [-4.58, 12.95, 18.07], [0.47, 10.65, 18.15], [-5.11, 15.15, 18.3], [-4.38, 6.33, 18.31], [-2.32, 13.03, 18.39], [-4.35, 3.1, 19.7], [-8.68, 7.52, 19.75], [-2.09, 9.91, 19.8], [2.59, 9.56, 19.85], [-1.32, 1.36, 19.92], [-7.44, 5.65, 19.94], [-4.06, 7.78, 20.04], [-2.15, 3.55, 20.09], [-5.24, 5.11, 20.11], [-4.77, 16.28, 20.16], [-2.29, 12.99, 21.56], [1.33, 8.76, 21.56], [0.68, 11.01, 21.5], [-2.32, 6.22, 21.74], [-1.54, 10.83, 21.85], [-4.59, 6.44, 21.86], [-6.82, 6.74, 21.88], [-0.71, 1.97, 22.0], [-4.43, 12.8, 22.26], [-0.88, 8.66, 22.17], [-1.3, 13.84, 23.43], [-3.9, 7.74, 23.56], [2.27, 9.48, 23.37], [-5.13, 5.18, 23.69], [1.29, 11.58, 23.57], [-4.83, 15.96, 23.6], [-2.69, 3.37, 23.39], [-0.95, 11.74, 23.72], [-3.43, 14.15, 24.02], [-1.83, 1.3, 23.72], [4.57, 8.52, 47.17], [-7.35, 9.48, 46.28], [-11.38, 8.12, 46.27], [-9.93, 10.11, 46.97], [-4.61, 14.9, 44.61], [4.05, 9.66, 44.66], [-10.25, 11.23, 44.62], [-6.74, 7.63, 44.36], [-9.73, 9.89, 42.38], [-5.18, 16.23, 42.24], [-7.24, 9.1, 42.25], [4.37, 8.39, 42.13], [-6.72, 7.72, 40.06], [-10.31, 11.18, 39.94], [3.91, 9.8, 39.95], [-4.82, 14.85, 39.84], [4.43, 8.42, 37.76], [-7.29, 9.01, 37.65], [-5.28, 16.26, 37.65], [-9.94, 9.8, 37.54], [-4.76, 14.88, 35.47], [3.86, 9.71, 35.35], [1.8, 2.59, 35.36], [-6.93, 7.63, 35.24], [-9.88, 9.83, 33.17], [-5.33, 16.17, 33.05], [-7.39, 9.05, 33.06], [4.22, 8.34, 32.95], [-6.86, 7.64, 30.84], [-10.47, 11.07, 30.71], [3.62, 9.9, 30.96], [-4.85, 14.7, 30.77], [4.33, 8.21, 29.11], [-7.45, 8.82, 28.37], [-5.3, 16.43, 28.9], [-10.04, 9.9, 28.21], [-5.35, 15.33, 26.56], [-6.03, 12.71, 26.08], [1.7, 2.83, 25.89], [-7.25, 7.65, 25.82], [-5.6, 11.39, 47.17], [0.78, 12.36, 46.28], [-3.24, 11.0, 46.27], [-1.79, 12.99, 46.97], [-2.58, 9.15, 44.61], [-6.12, 12.54, 44.66], [-2.11, 14.11, 44.62], [1.4, 10.5, 44.36], [-1.6, 12.76, 42.38], [-3.15, 10.47, 42.24], [0.89, 11.97, 42.25], [-5.8, 11.27, 42.13], [1.42, 10.59, 40.06], [-2.17, 14.06, 39.94], [-6.26, 12.68, 39.95], [-2.79, 9.1, 39.84], [-5.74, 11.3, 37.76], [0.84, 11.88, 37.65], [-3.25, 10.51, 37.65], [-1.81, 12.68, 37.54], [-2.72, 9.13, 35.47], [-6.31, 12.59, 35.35], [-2.27, 14.09, 35.36], [1.21, 10.51, 35.24], [-1.74, 12.71, 33.17], [-3.3, 10.42, 33.05], [0.74, 11.92, 33.06], [-5.95, 11.22, 32.95], [1.15, 10.63, 30.84], [-2.2, 13.88, 30.63], [-6.35, 12.54, 30.68], [-2.93, 9.05, 30.64], [-5.87, 11.17, 28.44], [0.56, 12.05, 28.46], [-3.35, 10.48, 28.46], [-2.1, 12.73, 28.04], [-2.84, 8.96, 26.31], [-4.68, 6.5, 25.44], [-3.02, 14.42, 25.99], [1.3, 10.31, 26.41], [-3.57, 5.64, 47.17], [2.82, 6.61, 46.28], [-1.21, 5.24, 46.27], [0.24, 7.24, 46.97], [-0.54, 3.4, 44.61], [-4.08, 6.79, 44.66], [-0.08, 8.35, 44.62], [-8.78, 13.38, 44.36], [0.44, 7.01, 42.38], [-1.12, 4.72, 42.24], [2.93, 6.22, 42.25], [-3.77, 5.52, 42.13], [-8.75, 13.47, 40.06], [-0.14, 8.3, 39.94], [-4.23, 6.93, 39.95], [-0.75, 3.35, 39.84], [-3.7, 5.54, 37.76], [2.88, 6.13, 37.65], [-1.22, 4.76, 37.65], [0.23, 6.93, 37.54], [-0.69, 3.37, 35.47], [-4.28, 6.84, 35.35], [-0.24, 8.34, 35.36], [3.24, 4.76, 35.24], [0.29, 6.96, 33.17], [-1.26, 4.67, 33.05], [2.78, 6.17, 33.06], [-3.92, 5.46, 32.95], [-8.84, 13.29, 31.0], [-0.29, 8.26, 30.81], [-4.37, 6.85, 30.65], [-0.93, 3.32, 30.62], [-3.92, 5.64, 28.25], [2.83, 5.91, 28.62], [-1.51, 4.63, 28.38], [0.14, 6.66, 28.54], [-0.84, 3.46, 26.07], [3.93, 10.04, 27.23], [-0.41, 8.55, 26.96], [3.34, 4.83, 26.19]], "relaxed_positions_A": [[0.85, 4.25, 6.59], [-7.9, 8.84, 6.78], [-8.38, 10.96, 6.66], [-5.56, 14.55, 6.81], [1.54, 2.22, 6.96], [4.6, 6.52, 6.99], [2.44, 6.97, 6.85], [-3.71, 10.58, 7.16], [-1.24, 4.16, 7.14], [-9.94, 8.65, 7.2], [1.72, 5.34, 8.31], [5.24, 7.82, 8.54], [-6.96, 9.44, 8.6], [-8.17, 13.85, 8.58], [-7.8, 11.62, 8.7], [-1.71, 7.25, 8.62], [-5.61, 12.01, 8.84], [2.08, 3.1, 8.88], [-0.47, 5.39, 8.84], [-4.74, 9.89, 8.95], [-0.73, 8.53, 10.26], [4.37, 6.62, 10.38], [2.05, 6.43, 10.33], [-0.46, 2.31, 10.52], [-1.51, 4.32, 10.6], [-7.63, 8.63, 10.61], [-5.63, 14.96, 10.66], [-8.16, 10.84, 10.82], [-10.47, 10.65, 10.82], [-5.36, 8.7, 10.92], [-1.33, 7.41, 12.22], [-5.63, 11.86, 12.3], [-8.16, 14.2, 12.31], [-0.47, 5.25, 12.38], [1.72, 5.67, 12.46], [-4.38, 9.99, 12.46], [2.05, 3.46, 12.54], [0.85, 7.83, 12.62], [-11.35, 9.44, 12.63], [-7.82, 12.01, 12.7], [3.9, 8.62, 14.01], [-4.77, 13.08, 14.09], [-2.32, 6.71, 14.1], [-8.43, 10.47, 14.24], [4.58, 6.47, 14.33], [1.53, 2.16, 14.33], [-0.73, 2.48, 14.42], [2.32, 6.24, 14.56], [1.72, 8.49, 14.57], [-6.95, 12.95, 14.65], [-4.38, 9.57, 15.96], [2.2, 3.51, 16.03], [-0.85, 5.11, 16.04], [-11.21, 9.49, 16.12], [-1.72, 7.27, 16.2], [-7.82, 11.59, 16.2], [0.47, 7.7, 16.27], [5.11, 7.37, 16.35], [-6.58, 9.72, 16.36], [1.33, 5.53, 16.44], [-6.83, 12.86, 17.75], [1.33, 2.3, 17.83], [-4.05, 10.74, 17.84], [2.58, 6.61, 17.98], [-7.63, 8.63, 18.07], [-1.53, 4.32, 18.07], [-8.68, 10.65, 18.15], [-2.05, 6.52, 18.3], [-7.43, 14.96, 18.31], [0.73, 4.4, 18.39], [-7.44, 11.75, 19.71], [0.46, 7.53, 19.76], [-11.19, 9.84, 19.78], [-6.57, 9.57, 19.81], [-4.4, 10.02, 19.96], [1.75, 5.66, 19.92], [5.14, 7.77, 19.99], [-5.24, 12.18, 20.18], [-8.3, 13.78, 20.04], [-1.74, 7.72, 20.14], [1.0, 4.24, 21.53], [-7.78, 8.72, 21.5], [-8.47, 10.94, 21.51], [-5.34, 14.78, 21.82], [-10.68, 10.72, 21.82], [4.56, 6.53, 21.84], [2.32, 6.79, 21.89], [-3.81, 10.56, 22.12], [-1.28, 4.25, 22.05], [-9.96, 8.58, 22.16], [1.82, 5.2, 23.34], [5.33, 8.01, 23.37], [-6.71, 9.55, 23.17], [-8.16, 13.46, 23.04], [-7.84, 11.45, 23.56], [-1.69, 7.3, 23.54], [-5.59, 11.9, 24.08], [-10.11, 11.37, 23.94], [-0.29, 5.7, 23.63], [-4.78, 9.77, 23.87], [-2.2, 12.88, 6.59], [1.26, 8.84, 6.78], [0.77, 10.96, 6.66], [-2.51, 5.92, 6.81], [-1.51, 10.85, 6.96], [-4.55, 6.52, 6.99], [-6.71, 6.97, 6.85], [-0.66, 1.95, 7.16], [-4.29, 12.79, 7.14], [-0.79, 8.65, 7.2], [-7.43, 5.34, 8.31], [-3.91, 7.82, 8.54], [2.19, 9.44, 8.6], [-5.12, 5.22, 8.58], [1.35, 11.62, 8.7], [-4.76, 15.88, 8.62], [-2.56, 3.38, 8.84], [-0.97, 11.73, 8.88], [-3.52, 14.02, 8.84], [-1.69, 1.25, 8.95], [-9.89, 8.53, 10.26], [-4.78, 6.62, 10.38], [-7.1, 6.43, 10.33], [-3.51, 10.94, 10.52], [-4.56, 12.95, 10.6], [1.52, 8.63, 10.61], [-2.58, 6.33, 10.66], [1.0, 10.84, 10.82], [-1.32, 10.65, 10.82], [3.79, 8.7, 10.92], [-10.48, 7.41, 12.22], [-2.58, 3.23, 12.3], [-5.11, 5.57, 12.31], [-3.53, 13.88, 12.38], [-7.43, 5.67, 12.46], [-1.33, 1.36, 12.46], [-1.0, 12.09, 12.54], [-8.3, 7.83, 12.62], [-2.2, 9.44, 12.63], [-4.77, 3.38, 12.7], [-5.25, 8.62, 14.01], [-1.72, 4.45, 14.09], [-5.38, 15.34, 14.1], [0.73, 10.47, 14.24], [-4.58, 6.47, 14.33], [-1.53, 10.79, 14.33], [-3.78, 11.11, 14.42], [-6.83, 6.24, 14.56], [-7.43, 8.49, 14.57], [-3.9, 4.32, 14.65], [-1.33, 0.94, 15.96], [-0.85, 12.14, 16.03], [-3.9, 13.74, 16.04], [-2.05, 9.49, 16.12], [-4.77, 15.9, 16.2], [1.33, 11.59, 16.2], [-8.68, 7.7, 16.27], [-4.05, 7.37, 16.35], [2.58, 9.72, 16.36], [-1.72, 14.16, 16.44], [-3.78, 4.23, 17.75], [-1.72, 10.93, 17.83], [-1.0, 2.11, 17.84], [-6.58, 6.61, 17.98], [1.53, 8.63, 18.07], [-4.58, 12.95, 18.07], [0.47, 10.65, 18.15], [-5.11, 15.15, 18.3], [-4.38, 6.33, 18.31], [-2.32, 13.03, 18.39], [-4.35, 3.1, 19.69], [-8.68, 7.51, 19.74], [-2.09, 9.9, 19.79], [2.59, 9.56, 19.84], [-1.32, 1.36, 19.93], [-7.43, 5.65, 19.93], [-4.06, 7.78, 20.03], [-2.16, 3.55, 20.08], [-5.24, 5.11, 20.1], [-4.77, 16.29, 20.16], [-2.29, 12.99, 21.55], [1.33, 8.76, 21.54], [0.67, 11.01, 21.48], [-2.32, 6.23, 21.73], [-1.54, 10.83, 21.83], [-4.59, 6.45, 21.84], [-6.82, 6.74, 21.86], [-0.71, 1.97, 22.0], [-4.42, 12.79, 22.25], [-0.88, 8.67, 22.16], [-1.31, 13.83, 23.4], [-3.89, 7.75, 23.54], [2.28, 9.49, 23.33], [-5.14, 5.18, 23.66], [1.29, 11.58, 23.54], [-4.83, 15.96, 23.57], [-2.67, 3.37, 23.38], [-0.95, 11.74, 23.7], [-3.43, 14.15, 24.0], [-1.83, 1.31, 23.72], [4.55, 8.51, 47.19], [-7.37, 9.48, 46.3], [-11.39, 8.12, 46.29], [-9.94, 10.11, 46.99], [-4.63, 14.9, 44.63], [4.04, 9.66, 44.68], [-10.26, 11.23, 44.65], [-6.76, 7.62, 44.38], [-9.75, 9.88, 42.4], [-5.2, 16.22, 42.26], [-7.26, 9.09, 42.27], [4.35, 8.39, 42.16], [-6.73, 7.71, 40.08], [-10.32, 11.17, 39.97], [3.89, 9.8, 39.97], [-4.84, 14.85, 39.86], [4.42, 8.42, 37.79], [-7.31, 9.0, 37.67], [-5.3, 16.26, 37.68], [-9.96, 9.8, 37.56], [-4.77, 14.88, 35.49], [3.84, 9.71, 35.37], [1.78, 2.58, 35.38], [-6.95, 7.63, 35.27], [-9.89, 9.83, 33.19], [-5.35, 16.17, 33.08], [-7.41, 9.04, 33.08], [4.2, 8.34, 32.97], [-6.86, 7.64, 30.85], [-10.47, 11.06, 30.72], [3.62, 9.89, 30.97], [-4.85, 14.7, 30.79], [4.34, 8.22, 29.11], [-7.45, 8.82, 28.39], [-5.28, 16.43, 28.9], [-10.03, 9.91, 28.22], [-5.34, 15.35, 26.56], [-6.04, 12.73, 26.06], [1.7, 2.86, 25.87], [-7.23, 7.65, 25.84], [-5.62, 11.39, 47.19], [0.77, 12.36, 46.3], [-3.26, 10.99, 46.29], [-1.81, 12.98, 46.99], [-2.59, 9.14, 44.63], [-6.13, 12.54, 44.68], [-2.13, 14.1, 44.65], [1.38, 10.5, 44.38], [-1.61, 12.76, 42.4], [-3.17, 10.47, 42.26], [0.88, 11.97, 42.27], [-5.82, 11.26, 42.16], [1.4, 10.59, 40.08], [-2.19, 14.05, 39.97], [-6.28, 12.68, 39.97], [-2.8, 9.09, 39.86], [-5.75, 11.29, 37.79], [0.83, 11.88, 37.67], [-3.27, 10.5, 37.68], [-1.82, 12.68, 37.56], [-2.74, 9.12, 35.49], [-6.33, 12.59, 35.37], [-2.29, 14.09, 35.38], [1.19, 10.51, 35.27], [-1.76, 12.71, 33.19], [-3.31, 10.42, 33.08], [0.73, 11.92, 33.08], [-5.97, 11.21, 32.97], [1.14, 10.64, 30.85], [-2.19, 13.87, 30.64], [-6.35, 12.54, 30.69], [-2.94, 9.05, 30.66], [-5.87, 11.18, 28.44], [0.58, 12.04, 28.45], [-3.35, 10.47, 28.47], [-2.09, 12.73, 28.04], [-2.83, 8.98, 26.3], [-4.67, 6.52, 25.4], [-3.03, 14.43, 25.97], [1.3, 10.29, 26.38], [-3.59, 5.64, 47.19], [2.8, 6.6, 46.3], [-1.22, 5.24, 46.29], [0.23, 7.23, 46.99], [-0.56, 3.39, 44.63], [-4.1, 6.78, 44.68], [-0.09, 8.35, 44.65], [-8.79, 13.38, 44.38], [0.42, 7.01, 42.4], [-1.13, 4.71, 42.26], [2.91, 6.22, 42.27], [-3.78, 5.51, 42.16], [-8.77, 13.46, 40.08], [-0.15, 8.3, 39.97], [-4.25, 6.92, 39.97], [-0.77, 3.34, 39.86], [-3.72, 5.54, 37.79], [2.86, 6.13, 37.67], [-1.23, 4.75, 37.68], [0.21, 6.92, 37.56], [-0.7, 3.37, 35.49], [-4.29, 6.83, 35.37], [-0.25, 8.33, 35.38], [3.22, 4.75, 35.27], [0.28, 6.95, 33.19], [-1.28, 4.66, 33.08], [2.76, 6.16, 33.08], [-3.93, 5.46, 32.97], [-8.84, 13.29, 31.02], [-0.29, 8.25, 30.82], [-4.37, 6.84, 30.66], [-0.93, 3.32, 30.66], [-3.92, 5.64, 28.26], [2.84, 5.9, 28.64], [-1.52, 4.63, 28.42], [0.15, 6.66, 28.56], [-0.84, 3.47, 26.1], [3.91, 10.06, 27.26], [-0.42, 8.56, 27.0], [3.34, 4.85, 26.19]], "largest_force_eV_per_A": 0.027}, "run_times": ["structure search with the learned potential PET-MAD and D3 (320 atoms): 1,583 s on 16 vCPUs (AMD EPYC).", "r²SCAN+rVV10 potentials and edges of a bulk crystal in our DFT code, 2 runs (4 to 40 atoms): 5 to 9 s each on 16 vCPUs (AMD EPYC).", "HSE06 band edges of a bulk crystal in our DFT code (40 atoms): 116 s on 60 vCPUs (AMD EPYC).", "HSE06 band edges of a bulk crystal in our DFT code (4 atoms): 8 s on 16 vCPUs (AMD EPYC).", "r²SCAN+rVV10 relaxation of a slab in our DFT code, 5 runs (120 to 320 atoms): 313 to 2,182 s each on 16 vCPUs (Intel Xeon).", "r²SCAN+rVV10 single point of a slab in our DFT code, 2 runs (320 atoms): 479 to 598 s each on 60 vCPUs (Intel Xeon).", "r²SCAN+rVV10 single point of a slab in our DFT code, 3 runs (120 to 200 atoms): 149 to 342 s each on 16 vCPUs (Intel Xeon).", "r²SCAN+rVV10 single point of a slab in our DFT code, with no result as it stopped with an error, 4 runs: 762 to 901 s each on 16 vCPUs (Intel Xeon)."]}